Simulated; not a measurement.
{"series": "Adsorption of GaMe3 on bare TiO₂ and SrTiO₃", "what_changes": "the form and face", "about": "These values are gathered from the members' own records, and the series may have further members that aren't given here. A pair of members is compared in the methods that have both. The methods disagree on it if two put it in opposite orders, each by more than any stated margin, and it's otherwise too close to tell if one is within that margin. Signs are counted likewise. A percentage is null where the mean size is within the margin. Agreement between methods doesn't show that they're right.", "quantities": [{"quantity": "adsorption energy, in eV", "methods_and_checks": ["Plane-wave PAW DFT, with one adsorbate in a periodic slab's cell. A learned potential proposed the poses, r²SCAN+rVV10 relaxed the best, and the other functionals took its lowest structure, which they relaxed again on metals and left as it was elsewhere, so another form may be lower in them. Each value is for the lowest structure found in which the adsorbate stays whole, counted from the clean slab and the free adsorbate, and is negative for binding. A member that reacted in every start, or in effect in its lowest structure, is missing. Reactions weren't searched for and no barrier was calculated, so a member with no remark on a lower product may be only metastable too. Members can also differ in their cell, as each one's coverage shows, and unlike surfaces in their slab's thickness and in how fully they're ended."], "members": [{"member": "bare rutile TiO₂(110)", "note": "0.9 per nm²; C bonded to the surface's Ti at 2.72 Å; the search also met a lower product of a reaction, at -1.44 eV in r²SCAN+rVV10; that product may have a partly filled band, so its energy may depend more than usual on the coverage; its class is unchecked against measurements; its own record has a doubt", "r²SCAN+rVV10": -0.89, "rev-vdW-DF2": -0.59, "RPBE-D3": -0.66, "HSE06-D3": -1.0, "ωB97M-V": -0.89}, {"member": "bare anatase TiO₂(101)", "note": "0.9 per nm²; Ga bonded to the surface's O at 2.13 Å; its class is unchecked against measurements", "r²SCAN+rVV10": -1.13, "rev-vdW-DF2": -0.85, "RPBE-D3": -1.0, "HSE06-D3": -1.21, "ωB97M-V": -1.11}, {"member": "bare anatase TiO₂(001)", "note": "0.8 per nm²; C bonded to the surface's Ti at 2.15 Å, with 1 Ga–C bond much stretched, with 1 Ti–O bond of the slab opened; counted from a metastable form of the clean slab; its class is unchecked against measurements; its own record has a doubt", "r²SCAN+rVV10": -1.78, "rev-vdW-DF2": -1.45, "RPBE-D3": -1.45, "HSE06-D3": -2.0, "ωB97M-V": -1.73}, {"member": "bare tetragonal SrTiO₃(001), TiO₂-ended", "note": "0.8 per nm²; Ga bonded to the surface's O at 1.98 Å; its class is unchecked against measurements", "r²SCAN+rVV10": -1.56, "rev-vdW-DF2": -1.17, "RPBE-D3": -1.2, "HSE06-D3": -1.71, "ωB97M-V": -1.55}, {"member": "bare tetragonal SrTiO₃(001), SrO-ended", "note": "0.8 per nm²; Ga bonded to the surface's O at 1.90 Å; its class is unchecked against measurements", "r²SCAN+rVV10": -2.35, "rev-vdW-DF2": -1.97, "RPBE-D3": -2.09, "HSE06-D3": -2.54, "ωB97M-V": -2.35}], "agreement": {"margin": 0.05, "all methods": {"on_each_member's_sign": {"agree": 5, "disagree": 0}, "on_each_pair's_order": {"agree": 10, "disagree": 0}}, "rev-vdW-DF2 against r²SCAN+rVV10": {"on_each_member's_sign": {"agree": 5, "disagree": 0}, "on_each_pair's_order": {"agree": 10, "disagree": 0}, "mean_difference": 0.336, "mean_absolute_difference_as_percent_of_the_mean_size": 21.8, "mean_absolute_difference_in_changes_between_members_as_percent_of_their_mean_size": 8.4}, "RPBE-D3 against r²SCAN+rVV10": {"on_each_member's_sign": {"agree": 5, "disagree": 0}, "on_each_pair's_order": {"agree": 10, "disagree": 0}, "mean_difference": 0.262, "mean_absolute_difference_as_percent_of_the_mean_size": 17.0, "mean_absolute_difference_in_changes_between_members_as_percent_of_their_mean_size": 15.7}, "HSE06-D3 against r²SCAN+rVV10": {"on_each_member's_sign": {"agree": 5, "disagree": 0}, "on_each_pair's_order": {"agree": 10, "disagree": 0}, "mean_difference": -0.15, "mean_absolute_difference_as_percent_of_the_mean_size": 9.7, "mean_absolute_difference_in_changes_between_members_as_percent_of_their_mean_size": 10.1}, "ωB97M-V against r²SCAN+rVV10": {"on_each_member's_sign": {"agree": 5, "disagree": 0}, "on_each_pair's_order": {"agree": 10, "disagree": 0}, "mean_difference": 0.016, "mean_absolute_difference_as_percent_of_the_mean_size": 1.0, "mean_absolute_difference_in_changes_between_members_as_percent_of_their_mean_size": 3.4}}}]}